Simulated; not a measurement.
{"material": "Pnnm Pd₂B(010) on R3m BaTiO₃(11-20)", "family": "metals on semiconductors and insulators", "design": {"substrate": "BaTiO3 R3m", "film": "Pd2B", "fit": 1}, "method": "One abrupt interface between two stoichiometric slabs in vacuum, at 0 K, with the film strained to the substrate. Indices are on the axes of each space group's standard setting. Each crystal was relaxed beforehand in r²SCAN+rVV10 in VASP. The learned potential PET-MAD ranked its faces and endings, and with D3 chose the arrangement, and but for magnetic metals and some other magnets set the film's thinning and inner displacements and each slab's far face, which DFT holds as they are. r²SCAN+rVV10 in our DFT code (PAW, 480 eV, dipole correction) relaxed up to 6 Å on each side of the interface, and the same atoms of each slab alone, for up to three pairs of endings. The values are those of the pair with the highest work of separation less the cost of its two cuts, which is the potential's less what the bare slabs gain in DFT. Band edges are those of the unstrained bulk crystals in HSE06, plus any spin–orbit shift from r²SCAN in VASP, lined up by the atoms' potentials in each slab's middle, and followed to the interface along any field there.", "check_against_measurements": {"summary": "The barriers were compared with published measurements on 249 pairs, whatever face was measured and with a pair's two barriers related by its measured gap, and were 0.45 eV off for electrons and 0.53 for holes (root mean square), with the largest misses on wide gaps. Their differences between two substrates under one metal beat predicting none, though for electrons only narrowly without the gaps of over 5 eV, but those between two metals on one substrate didn't: they were 0.44 eV off against 0.38, though 70% of those measured at 0.2 eV or more had the right sign. The works were compared with those of 62 pairs, mostly from liquid drops on ceramics or glass and then raised by 28% (the median by which the solid metals' calculated surface energies exceed their liquids' measured surface tensions), and were 0.76 J/m² too high on average, most of all on nitrides, SiC and diamond, and their differences were worse than predicting none (1.04 against 0.54 J/m²). The dipole is unchecked. Where two metals' barriers were calculated to differ by 0.65 eV or more, the measured difference was typically a third of that, so a ranking of metals is the calculation's, and may not hold in real contacts. The 25 electron barriers that were calculated at 0.6 eV or less, with 1.5 eV or more for holes, were 0.5 eV too low on average. About a fifth of the library was added after this comparison: most of its magnets, ordered alloys and semimetals, every crystal of over 24 atoms, and those with Pr, Nd or a noble gas. Eleven electron barriers with those metals, seven of them Cr's, were then 0.77 eV off, or 0.43 without Cr on BN, which was 2.2 eV too low. Three more were stopped unfinished.", "properties": {"electron barrier": {"bar": "missed, with an error in a change of substrate of 0.63 eV, against a bar of 0.40 and 1.31 for predicting no change", "least_change_taken_as_resolved": "0.65 eV"}, "hole barrier": {"bar": "missed, with an error in a change of substrate of 0.80 eV, against a bar of 0.40 and 1.71 for predicting no change", "least_change_taken_as_resolved": "0.8 eV"}}, "failed": {"a barrier's change between two metals on one substrate": "an error of 0.44 eV, against a bar of 0.40 and 0.38 for predicting no change", "work of separation": "an error in a change of 1.04 J/m², against a bar of 0.45 and 0.54 for predicting no change"}}, "known_limit": "Against measurements of liquid metals on crystals with a gap, this method's works of separation did worse than predicting no change. They are those of ideal, clean faces, and can be many times the measured ones, above all on diamond, SiC and nitrides.", "warnings": ["Nothing tests how far the two crystals would react in time, or whether this interface could be grown. Other faces, endings or oxygen contents can give very different values."], "caution": "Some of these results are doubtful; see the notes after them.", "substrate": {"formula": "BaTiO3", "space_group": "R3m", "lattice_lengths_A": [5.654, 5.654, 6.944], "face": "(11-20)", "cells_in_the_ending": 1, "outer_planes_before_relaxing": "O, BaTiO at 1.4 Å, O₂ at 2.8 Å (the cut goes through a plane of O₂, and leaves it partly filled, with O)", "on_the_relaxed_bare_face": "each element's outermost atom lies at a depth of 0.0 Å for O, 1.0 Å for Ba and 1.2 Å for Ti", "hse06_gap_eV": 3.67, "r2scan_rvv10_gap_without_spin_orbit_coupling_eV": 2.6, "spin_orbit_coupling_included": true, "bare_ionisation_energy_eV": 7.02, "bare_electron_affinity_eV": 3.35}, "film": {"formula": "Pd2B", "space_group": "Pnnm", "lattice_lengths_A": [4.702, 5.133, 3.137], "face": "(010)", "cells_in_the_ending": 1, "outer_planes_before_relaxing": "Pd, B at 0.8 Å, Pd at 1.6 Å, Pd at 2.6 Å", "on_the_relaxed_bare_face": "each element's outermost atom lies at a depth of 0.0 Å for Pd and 0.6 Å for B", "note": "The lattice lengths are the unstrained crystal's, and the bare levels the strained film's.", "bare_work_function_eV": 4.6}, "fit": "3 cells of Pd₂B(010) on 2 of BaTiO₃(11-20), with [101] along [1-102], in 45.3 Å² and 115 atoms; the film is strained by +4.1% and −1.5% in the plane and −1.0% along its normal", "values": {"electron_barrier_eV": 0.23, "hole_barrier_eV": 3.44, "work_of_separation_J_per_m2": 1.31, "shortest_distance_across_A": 1.35, "interface_dipole_eV": 1.02}, "standard_errors": {"electron_barrier_eV": 0.2, "hole_barrier_eV": 0.2, "interface_dipole_eV": 0.2}, "definitions": {"electron_barrier_eV": "The substrate's conduction edge less the Fermi level.", "hole_barrier_eV": "The Fermi level less the substrate's valence edge.", "work_of_separation_J_per_m2": "The energy to part the interface into two relaxed slabs, with the film still strained.", "shortest_distance_across_A": "The shortest distance between an atom of the substrate and one of the film.", "interface_dipole_eV": "How far joining raises the film's levels against the substrate's, from where a common vacuum level puts them.", "standard_errors": "Rough allowances for tied endings, a field in a slab, charge in r²SCAN's bands or a semimetal's gap on the k-mesh. They aren't statistical, and leave out the method's own error."}, "search": ["the learned potential PET-MAD, with D3's dispersion, relaxed 32 placings, and has a work of separation of 1.44 J/m² for this one", "BaTiO₃ ends, before relaxing and in one cell of its face, in O, BaTiO at 1.4 Å, O₂ at 2.8 Å (the cut goes through a plane of O₂, and leaves it partly filled, with O)", "Pd₂B ends, before relaxing and in one cell of its face, in Pd, B at 0.8 Å, Pd at 1.6 Å, Pd at 2.6 Å"], "other_endings": [], "bonding": "shortest distance across 1.35 Å (B–O, the film's atom first); contacts within 1.17 times their covalent radii and 0.7 Å of both atoms' shortest: B–O 2.2 per nm² at 1.35 Å, Pd–O 4.4 per nm² at 2.30–2.37 Å, Pd–Ti 2.2 per nm² at 2.83 Å, B–Ba 2.2 per nm² at 3.25 Å, Pd–Ba 2.2 per nm² at 3.33 Å", "structure": {"cell_A": [[0.015, 5.664, 0.0], [-8.003, 0.0, 0.0], [0.0, 0.0, 46.08]], "symbols": "O Ba Ti O O O Ba Ti O O O Ba Ti O O O Ba Ti O O O Ba Ti O O O Ba Ti O O O Ba Ti O O O Ba Ti O O O Ba Ti O O O Ba Ti O O O Ba Ti O O O Ba Ti O O O Ba Ti O O O Ba Ti O O Pd B Pd Pd B Pd Pd B Pd Pd B Pd Pd B Pd Pd B Pd Pd B Pd Pd B Pd Pd B Pd Pd B Pd Pd B Pd Pd B Pd Pd B Pd Pd B Pd Pd B Pd", "substrate_atoms": 70, "positions_from_the_learned_potential_A": [[-2.03, 4.23, 6.93], [-0.0, 5.64, 7.97], [-2.0, 3.03, 8.19], [-0.04, 2.67, 8.11], [-2.03, 4.16, 9.6], [-2.04, 1.24, 9.45], [0.0, 2.82, 10.96], [-1.94, 0.08, 10.91], [-0.06, 5.61, 10.91], [-2.04, 1.34, 12.33], [-2.03, 4.17, 12.36], [0.01, 5.66, 13.76], [-1.95, 2.89, 13.76], [-0.06, 2.77, 13.76], [-2.03, 4.17, 15.16], [-2.04, 1.34, 15.19], [0.0, 2.83, 16.59], [-1.96, 0.05, 16.59], [-0.05, 5.6, 16.59], [-2.04, 1.34, 17.98], [-2.03, 4.17, 18.02], [0.01, 5.66, 19.41], [-1.95, 2.89, 19.41], [-0.06, 2.77, 19.41], [-2.03, 4.18, 20.86], [-2.04, 1.34, 20.91], [0.0, 2.79, 22.2], [-1.95, 0.01, 22.21], [-0.07, 5.59, 22.29], [-2.02, 1.28, 23.76], [-2.01, 4.17, 23.71], [-0.01, 5.64, 25.17], [-2.11, 2.81, 24.91], [0.0, 2.66, 25.02], [-1.99, 3.85, 26.55], [-6.03, 4.23, 6.93], [-4.01, 5.64, 7.97], [-6.0, 3.03, 8.19], [-4.04, 2.67, 8.11], [-6.03, 4.16, 9.6], [-6.05, 1.24, 9.45], [-4.0, 2.82, 10.96], [-5.95, 0.08, 10.91], [-4.06, 5.61, 10.91], [-6.04, 1.34, 12.33], [-6.03, 4.17, 12.36], [-3.99, 5.66, 13.76], [-5.96, 2.89, 13.76], [-4.06, 2.77, 13.76], [-6.03, 4.17, 15.16], [-6.04, 1.34, 15.19], [-4.0, 2.83, 16.59], [-5.96, 0.05, 16.59], [-4.05, 5.6, 16.59], [-6.04, 1.34, 17.98], [-6.03, 4.17, 18.02], [-3.99, 5.66, 19.41], [-5.96, 2.89, 19.41], [-4.06, 2.77, 19.41], [-6.03, 4.17, 20.82], [-6.04, 1.34, 20.91], [-4.02, 2.79, 22.21], [-5.94, 0.02, 22.26], [-4.04, 5.59, 22.29], [-6.02, 1.22, 23.76], [-6.04, 4.12, 23.59], [-4.04, 5.56, 25.23], [-6.14, 2.89, 24.96], [-3.96, 2.68, 25.02], [-5.98, 4.14, 26.28], [-6.37, 0.57, 39.15], [-7.05, 2.43, 38.52], [-7.72, 4.31, 37.75], [-5.06, 5.25, 36.74], [-7.05, 5.26, 35.98], [-6.36, 3.4, 35.18], [-6.37, 0.57, 34.25], [-7.05, 2.43, 33.45], [-7.74, 4.29, 32.68], [-5.08, 5.25, 31.73], [-7.11, 5.2, 30.91], [-6.34, 3.32, 30.27], [-6.31, 0.58, 29.28], [-7.13, 2.32, 28.52], [-7.54, 4.26, 27.92], [-1.03, 2.46, 39.15], [-1.71, 4.32, 38.52], [-2.4, 0.53, 37.75], [-7.74, 1.47, 36.74], [-1.73, 1.48, 35.98], [-1.02, 5.29, 35.18], [-1.03, 2.46, 34.25], [-1.71, 4.32, 33.45], [-2.41, 0.51, 32.67], [-7.78, 1.4, 31.76], [-1.74, 1.45, 30.91], [-1.02, 5.32, 30.05], [-1.05, 2.57, 29.27], [-1.77, 4.25, 27.82], [-2.39, 0.73, 27.86], [-3.69, 4.35, 39.15], [-4.39, 0.54, 38.52], [-5.06, 2.42, 37.75], [-2.4, 3.36, 36.74], [-4.39, 3.37, 35.98], [-3.7, 1.51, 35.18], [-3.7, 4.34, 34.25], [-4.39, 0.54, 33.45], [-5.06, 2.42, 32.7], [-2.38, 3.37, 31.71], [-4.33, 3.45, 30.93], [-3.75, 1.55, 30.21], [-3.71, 4.39, 29.12], [-4.37, 0.65, 28.4], [-5.27, 2.31, 27.54]], "relaxed_positions_A": [[-2.03, 4.23, 6.93], [-0.0, 5.64, 7.97], [-2.0, 3.03, 8.19], [-0.04, 2.67, 8.11], [-2.03, 4.16, 9.6], [-2.04, 1.24, 9.45], [0.0, 2.82, 10.96], [-1.94, 0.08, 10.91], [-0.06, 5.61, 10.91], [-2.04, 1.34, 12.33], [-2.03, 4.17, 12.36], [0.01, 5.66, 13.76], [-1.95, 2.89, 13.76], [-0.06, 2.77, 13.76], [-2.03, 4.17, 15.16], [-2.04, 1.34, 15.19], [0.0, 2.83, 16.59], [-1.96, 0.05, 16.59], [-0.05, 5.6, 16.59], [-2.04, 1.34, 17.98], [-2.03, 4.17, 18.02], [0.01, 5.66, 19.41], [-1.95, 2.89, 19.41], [-0.06, 2.77, 19.41], [-2.04, 4.18, 20.84], [-2.05, 1.35, 20.89], [-0.02, 2.78, 22.2], [-1.98, -0.0, 22.21], [-0.08, 5.58, 22.27], [-2.05, 1.26, 23.74], [-2.04, 4.15, 23.7], [-0.04, 5.6, 25.13], [-2.12, 2.8, 24.91], [-0.02, 2.64, 24.99], [-2.02, 3.84, 26.52], [-6.03, 4.23, 6.93], [-4.01, 5.64, 7.97], [-6.0, 3.03, 8.19], [-4.04, 2.67, 8.11], [-6.03, 4.16, 9.6], [-6.05, 1.24, 9.45], [-4.0, 2.82, 10.96], [-5.95, 0.08, 10.91], [-4.06, 5.61, 10.91], [-6.04, 1.34, 12.33], [-6.03, 4.17, 12.36], [-3.99, 5.66, 13.76], [-5.96, 2.89, 13.76], [-4.06, 2.77, 13.76], [-6.03, 4.17, 15.16], [-6.04, 1.34, 15.19], [-4.0, 2.83, 16.59], [-5.96, 0.05, 16.59], [-4.05, 5.6, 16.59], [-6.04, 1.34, 17.98], [-6.03, 4.17, 18.02], [-3.99, 5.66, 19.41], [-5.96, 2.89, 19.41], [-4.06, 2.77, 19.41], [-6.04, 4.16, 20.8], [-6.04, 1.33, 20.9], [-4.04, 2.78, 22.22], [-5.95, 0.01, 22.27], [-4.05, 5.57, 22.26], [-6.03, 1.18, 23.75], [-6.05, 4.09, 23.56], [-4.06, 5.54, 25.26], [-6.15, 2.89, 24.97], [-4.0, 2.67, 25.02], [-6.04, 4.17, 26.24], [-6.32, 0.63, 39.16], [-7.0, 2.49, 38.53], [-7.67, 4.37, 37.76], [-5.0, 5.31, 36.75], [-7.0, 5.32, 36.0], [-6.31, 3.46, 35.19], [-6.32, 0.63, 34.26], [-7.0, 2.49, 33.46], [-7.69, 4.34, 32.68], [-5.0, 5.31, 31.73], [-7.0, 5.29, 30.93], [-6.27, 3.41, 30.24], [-6.24, 0.66, 29.26], [-7.06, 2.42, 28.5], [-7.55, 4.37, 27.95], [-0.98, 2.52, 39.16], [-1.66, 4.38, 38.53], [-2.34, 0.59, 37.76], [-7.68, 1.53, 36.75], [-1.68, 1.54, 36.0], [-0.97, 5.35, 35.19], [-0.98, 2.51, 34.26], [-1.66, 4.38, 33.46], [-2.35, 0.58, 32.68], [-7.7, 1.49, 31.75], [-1.68, 1.5, 30.93], [-0.94, 5.36, 30.11], [-0.99, 2.63, 29.3], [-1.75, 4.24, 27.78], [-2.26, 0.72, 27.92], [-3.64, 4.41, 39.16], [-4.33, 0.6, 38.53], [-5.0, 2.48, 37.76], [-2.34, 3.42, 36.75], [-4.34, 3.43, 36.0], [-3.65, 1.57, 35.19], [-3.64, 4.4, 34.26], [-4.34, 0.6, 33.46], [-5.0, 2.48, 32.71], [-2.32, 3.42, 31.72], [-4.28, 3.48, 30.93], [-3.68, 1.59, 30.21], [-3.63, 4.44, 29.15], [-4.3, 0.71, 28.39], [-5.17, 2.42, 27.58]], "largest_force_eV_per_A": 0.039}, "notes_on_the_results": {"warnings": ["BaTiO₃'s bare levels, and so the dipole, are those of its partly filled plane, and may be far from a real surface's. So may the line-up, where the crystals hardly bond.", "The Fermi level has reached r²SCAN's own conduction band, whose carriers hold it back, so the barriers are less sure. The edges are read just behind the relaxed atoms."]}, "run_times": ["structure search with the learned potential PET-MAD and D3 (115 atoms): 366 s on 16 vCPUs (AMD EPYC).", "r²SCAN+rVV10 potentials and edges of a bulk crystal in our DFT code (5 atoms): 8 s on 16 vCPUs (Intel Xeon).", "HSE06 band edges of a bulk crystal in our DFT code (5 atoms): 6 s on 16 vCPUs (AMD EPYC).", "r²SCAN+rVV10 relaxation of a slab in our DFT code, 3 runs (45 to 115 atoms): 100 to 338 s each on 16 vCPUs (Intel Xeon).", "r²SCAN+rVV10 single point of a slab in our DFT code, 3 runs (45 to 115 atoms): 55 to 259 s each on 16 vCPUs (Intel Xeon)."]}